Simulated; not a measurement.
{"series": "Rh clusters on monolayer MoS₂", "what_changes": "the number of atoms", "about": "These values are gathered from the members' own records, and the series may have further members that aren't given here. A pair of members is compared in the methods that have both. The methods disagree on it if two put it in opposite orders, each by more than any stated margin, and it's otherwise too close to tell if one is within that margin. Signs are counted likewise. A percentage is null where the mean size is within the margin. Agreement between methods doesn't show that they're right.", "quantities": [{"quantity": "binding of the last atom, against a lone adatom, in eV", "methods_and_checks": ["Slab DFT in our DFT code, on the lowest flat and heaped clusters that a search with learned potentials and DFT found. Each semilocal method relaxed those, and any hybrid's or VASP's values are single points. A positive binding is a gain. One that breaks or much stretches a bond of the slab counts as reacted, and is used only where no other was found, or where most clusters react. A cluster is heaped if an atom sits on top of others, or stands over 1.2 Å above one and clearly further from the slab, so an upright one counts. Any other is called flat, and can be tilted, puckered or even three-dimensional. Either may be a saddle. This method missed our own marks against measurements. In r²SCAN+rVV10, dimers' binding on metals had a median error of 47% (0.09 eV; always guessing the measured median gives 34%), too strong in 6 of 14, with the right sign in 10 of 11 changes over 0.1 eV. Lone atoms' binding, nearly all on metals, had a median error of 26% (0.53 eV; always guessing the measured median gives 15%), too strong in 21 of 26, with the right sign in 48 of 62 changes over 0.1 eV. Whether the flat cluster of six is the lower gave the observed wetting in 50 of 59 pairs, and wrongly said 'wets' in 9 and 'does not wet' in 0, while guessing that metals alone are wetted gets 50. No nitride, silica or passivated face was among these. The search can miss a form's lowest cluster, and the slab, its mesh or a sheet's cell can be too small. A search of twice the effort from another seed, on 25 random pairs whose surface mostly stays intact, ended over 0.1 eV lower for 8 of 129 structures and as much higher for 1 (by at most 1.2 eV, or 11% of that one's binding against free atoms). It found 6 forms that the first hadn't, and missed 3. With a denser mesh (and a metal one layer thicker) or a wider sheet, the binding per atom of 12 clusters of four against free atoms moved by at most 0.09 eV (2%). Heaped less flat moved by at most 0.11 eV (10% of its mean size), but for one case whose new search missed the lowest heap, by 2.0 eV."], "members": [{"member": "2 atoms", "r²SCAN+rVV10": 0.67, "PBEsol": 0.76, "rev-vdW-DF2": 0.71, "HSE06+D3(BJ)": 0.52}, {"member": "3 atoms", "note": "A reacted structure lies 0.7 eV lower in r²SCAN+rVV10. Its own record lists doubts.", "r²SCAN+rVV10": 0.94, "PBEsol": 1.03, "rev-vdW-DF2": 0.93}, {"member": "4 atoms", "note": "Its own record lists doubts.", "r²SCAN+rVV10": 1.16, "PBEsol": 0.94, "rev-vdW-DF2": 1.11}, {"member": "5 atoms", "note": "Its own record lists doubts.", "r²SCAN+rVV10": 0.9, "PBEsol": 1.04, "rev-vdW-DF2": 0.93}, {"member": "6 atoms", "note": "Its flat form's atoms differ in height by 0.8 Å, so that form isn't a level layer. Its own record lists doubts.", "r²SCAN+rVV10": 1.37, "PBEsol": 1.41, "rev-vdW-DF2": 1.58}], "agreement": {"margin": 0.05, "all methods": {"on_each_member's_sign": {"agree": 5, "disagree": 0}, "on_each_pair's_order": {"agree": 7, "disagree": 2, "too_close_to_tell": 1}}, "PBEsol against r²SCAN+rVV10": {"on_each_member's_sign": {"agree": 5, "disagree": 0}, "on_each_pair's_order": {"agree": 7, "disagree": 2, "too_close_to_tell": 1}, "mean_difference": 0.028, "mean_absolute_difference_as_percent_of_the_mean_size": 11.5, "mean_absolute_difference_in_changes_between_members_as_percent_of_their_mean_size": 46.4}, "rev-vdW-DF2 against r²SCAN+rVV10": {"on_each_member's_sign": {"agree": 5, "disagree": 0}, "on_each_pair's_order": {"agree": 9, "disagree": 0, "too_close_to_tell": 1}, "mean_difference": 0.044, "mean_absolute_difference_as_percent_of_the_mean_size": 6.7, "mean_absolute_difference_in_changes_between_members_as_percent_of_their_mean_size": 34.3}}}, {"quantity": "energy per atom over the bulk metal, in eV", "methods_and_checks": ["Slab DFT in our DFT code, on the lowest flat and heaped clusters that a search with learned potentials and DFT found. Each semilocal method relaxed those, and any hybrid's or VASP's values are single points. A positive binding is a gain. One that breaks or much stretches a bond of the slab counts as reacted, and is used only where no other was found, or where most clusters react. A cluster is heaped if an atom sits on top of others, or stands over 1.2 Å above one and clearly further from the slab, so an upright one counts. Any other is called flat, and can be tilted, puckered or even three-dimensional. Either may be a saddle. This method missed our own marks against measurements. In r²SCAN+rVV10, dimers' binding on metals had a median error of 47% (0.09 eV; always guessing the measured median gives 34%), too strong in 6 of 14, with the right sign in 10 of 11 changes over 0.1 eV. Lone atoms' binding, nearly all on metals, had a median error of 26% (0.53 eV; always guessing the measured median gives 15%), too strong in 21 of 26, with the right sign in 48 of 62 changes over 0.1 eV. Whether the flat cluster of six is the lower gave the observed wetting in 50 of 59 pairs, and wrongly said 'wets' in 9 and 'does not wet' in 0, while guessing that metals alone are wetted gets 50. No nitride, silica or passivated face was among these. The search can miss a form's lowest cluster, and the slab, its mesh or a sheet's cell can be too small. A search of twice the effort from another seed, on 25 random pairs whose surface mostly stays intact, ended over 0.1 eV lower for 8 of 129 structures and as much higher for 1 (by at most 1.2 eV, or 11% of that one's binding against free atoms). It found 6 forms that the first hadn't, and missed 3. With a denser mesh (and a metal one layer thicker) or a wider sheet, the binding per atom of 12 clusters of four against free atoms moved by at most 0.09 eV (2%). Heaped less flat moved by at most 0.11 eV (10% of its mean size), but for one case whose new search missed the lowest heap, by 2.0 eV."], "members": [{"member": "2 atoms", "r²SCAN+rVV10": 2.48, "PBEsol": 2.45, "rev-vdW-DF2": 2.48}, {"member": "3 atoms", "note": "A reacted structure lies 0.7 eV lower in r²SCAN+rVV10. Its own record lists doubts.", "r²SCAN+rVV10": 2.28, "PBEsol": 2.23, "rev-vdW-DF2": 2.29}, {"member": "4 atoms", "note": "Its own record lists doubts.", "r²SCAN+rVV10": 2.12, "PBEsol": 2.14, "rev-vdW-DF2": 2.15}, {"member": "5 atoms", "note": "Its own record lists doubts.", "r²SCAN+rVV10": 2.08, "PBEsol": 2.07, "rev-vdW-DF2": 2.1}, {"member": "6 atoms", "note": "Its flat form's atoms differ in height by 0.8 Å, so that form isn't a level layer. Its own record lists doubts.", "r²SCAN+rVV10": 1.97, "PBEsol": 1.96, "rev-vdW-DF2": 1.96}], "agreement": {"margin": 0.04, "all methods": {"on_each_member's_sign": {"agree": 5, "disagree": 0}, "on_each_pair's_order": {"agree": 9, "disagree": 0, "too_close_to_tell": 1}}, "PBEsol against r²SCAN+rVV10": {"on_each_member's_sign": {"agree": 5, "disagree": 0}, "on_each_pair's_order": {"agree": 9, "disagree": 0, "too_close_to_tell": 1}, "mean_difference": -0.016, "mean_absolute_difference_as_percent_of_the_mean_size": 1.1, "mean_absolute_difference_in_changes_between_members_as_percent_of_their_mean_size": 13.1}, "rev-vdW-DF2 against r²SCAN+rVV10": {"on_each_member's_sign": {"agree": 5, "disagree": 0}, "on_each_pair's_order": {"agree": 9, "disagree": 0, "too_close_to_tell": 1}, "mean_difference": 0.01, "mean_absolute_difference_as_percent_of_the_mean_size": 0.6, "mean_absolute_difference_in_changes_between_members_as_percent_of_their_mean_size": 8.2}}}, {"quantity": "heaped less flat, for the whole cluster (positive if flat is lower), in eV", "methods_and_checks": ["Slab DFT in our DFT code, on the lowest flat and heaped clusters that a search with learned potentials and DFT found. Each semilocal method relaxed those, and any hybrid's or VASP's values are single points. A positive binding is a gain. One that breaks or much stretches a bond of the slab counts as reacted, and is used only where no other was found, or where most clusters react. A cluster is heaped if an atom sits on top of others, or stands over 1.2 Å above one and clearly further from the slab, so an upright one counts. Any other is called flat, and can be tilted, puckered or even three-dimensional. Either may be a saddle. This method missed our own marks against measurements. In r²SCAN+rVV10, dimers' binding on metals had a median error of 47% (0.09 eV; always guessing the measured median gives 34%), too strong in 6 of 14, with the right sign in 10 of 11 changes over 0.1 eV. Lone atoms' binding, nearly all on metals, had a median error of 26% (0.53 eV; always guessing the measured median gives 15%), too strong in 21 of 26, with the right sign in 48 of 62 changes over 0.1 eV. Whether the flat cluster of six is the lower gave the observed wetting in 50 of 59 pairs, and wrongly said 'wets' in 9 and 'does not wet' in 0, while guessing that metals alone are wetted gets 50. No nitride, silica or passivated face was among these. The search can miss a form's lowest cluster, and the slab, its mesh or a sheet's cell can be too small. A search of twice the effort from another seed, on 25 random pairs whose surface mostly stays intact, ended over 0.1 eV lower for 8 of 129 structures and as much higher for 1 (by at most 1.2 eV, or 11% of that one's binding against free atoms). It found 6 forms that the first hadn't, and missed 3. With a denser mesh (and a metal one layer thicker) or a wider sheet, the binding per atom of 12 clusters of four against free atoms moved by at most 0.09 eV (2%). Heaped less flat moved by at most 0.11 eV (10% of its mean size), but for one case whose new search missed the lowest heap, by 2.0 eV."], "members": [{"member": "3 atoms", "note": "A reacted structure lies 0.7 eV lower in r²SCAN+rVV10. Its own record lists doubts.", "r²SCAN+rVV10": 0.74, "PBEsol": 1.09, "rev-vdW-DF2": 0.71}, {"member": "4 atoms", "note": "Its own record lists doubts.", "r²SCAN+rVV10": -0.42, "PBEsol": 0.05, "rev-vdW-DF2": -0.23, "HSE06+D3(BJ)": -0.23}, {"member": "5 atoms", "note": "Its own record lists doubts.", "r²SCAN+rVV10": -0.48, "PBEsol": 0.08, "rev-vdW-DF2": -0.17}, {"member": "6 atoms", "note": "Its flat form's atoms differ in height by 0.8 Å, so that form isn't a level layer. Its own record lists doubts.", "r²SCAN+rVV10": -0.44, "PBEsol": -0.39, "rev-vdW-DF2": -0.41, "HSE06+D3(BJ)": -0.39}], "agreement": {"margin": 0.05, "all methods": {"on_each_member's_sign": {"agree": 2, "disagree": 1, "too_close_to_tell": 1}, "on_each_pair's_order": {"agree": 3, "disagree": 1, "too_close_to_tell": 2}}, "PBEsol against r²SCAN+rVV10": {"on_each_member's_sign": {"agree": 2, "disagree": 1, "too_close_to_tell": 1}, "on_each_pair's_order": {"agree": 3, "disagree": 0, "too_close_to_tell": 3}, "mean_difference": 0.357, "mean_absolute_difference_as_percent_of_the_mean_size": 68.8, "mean_absolute_difference_in_changes_between_members_as_percent_of_their_mean_size": 44.8}, "rev-vdW-DF2 against r²SCAN+rVV10": {"on_each_member's_sign": {"agree": 4, "disagree": 0}, "on_each_pair's_order": {"agree": 3, "disagree": 1, "too_close_to_tell": 2}, "mean_difference": 0.125, "mean_absolute_difference_as_percent_of_the_mean_size": 26.9, "mean_absolute_difference_in_changes_between_members_as_percent_of_their_mean_size": 32.1}, "HSE06+D3(BJ) against r²SCAN+rVV10": {"on_each_member's_sign": {"agree": 2, "disagree": 0}, "on_each_pair's_order": {"agree": 0, "disagree": 0, "too_close_to_tell": 1}, "mean_difference": 0.12, "mean_absolute_difference_as_percent_of_the_mean_size": 27.9, "mean_absolute_difference_in_changes_between_members_as_percent_of_their_mean_size": null}}}]}